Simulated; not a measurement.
{"property": "nucleation of a metal on a surface: a small cluster, flat against heaped", "metal": "Co", "atoms": 3, "substrate": "monolayer MoSe₂", "series": ["Co clusters on monolayer MoSe₂, by the number of atoms", "Clusters of 3 atoms on monolayer MoSe₂, by the metal", "Clusters of 3 Co atoms, by the substrate"], "slab": "It's one free-standing layer. Its cell has 48 atoms.", "method": "Plane-wave PAW DFT, with a dipole correction, a 2×2 k-mesh and 0.03 eV of Gaussian smearing, from which the energies are extrapolated to none. r²SCAN+rVV10 (cutoff 510 eV) chose the structures. PBEsol (420 eV) and rev-vdW-DF2 (420 eV) relaxed those again wherever they give a value, with no wider search. Each of these has its own lattice constant. In the DFT code each final energy had a search for lower electronic states with collinear spins, which doesn't try every magnetic order. There is no spin–orbit, zero-point or thermal term, and no vibrations were calculated. The free atom is in each method's lowest state, which needn't be the real atom's.", "search": "The learned potentials PET-MAD-S v1.6.0 and PET-OMat-S v1.0.0 (with D3) and a third one relaxed 370 random, grown and altered starts, and any that split or came within 4.3 Å of its periodic image was dropped. r²SCAN+rVV10 at 450 eV on a 1×1 k-mesh shifted off Γ began to relax 20 of their low structures, and went on with 8, of which 4 had the full settings. A potential also chose some of the relaxations' steps, but every structure here ends on DFT's own forces (at most 0.06 eV/Å, or 0.08 in the other relaxed methods).", "definitions": "A cluster is heaped if an atom sits on top of others, or stands over 1.2 Å above one and clearly further from the slab, so an upright one counts. Any other is called flat, and can be tilted, puckered or even three-dimensional. Either may be a saddle. One under which a bond of the slab has parted counts apart, as reacted. Reactions, alloying and defects weren't searched for. But for their difference, the energies are of the lower of flat and heaped, and a positive binding is a gain.", "known_errors": "This method missed our own marks against measurements. In r²SCAN+rVV10, dimers' binding on metals had a median error of 47% (0.09 eV; always guessing the measured median gives 34%), too strong in 6 of 14, with the right sign in 10 of 11 changes over 0.1 eV. Lone atoms' binding, nearly all on metals, had a median error of 26% (0.53 eV; always guessing the measured median gives 15%), too strong in 21 of 26, with the right sign in 48 of 62 changes over 0.1 eV. Whether the flat cluster of six is the lower gave the observed wetting in 50 of 59 pairs, and wrongly said 'wets' in 9 and 'does not wet' in 0, while guessing that metals alone are wetted gets 50. No nitride, silica or passivated face was among these. A search of twice the effort from another seed, on 25 random pairs of this sort, ended over 0.1 eV lower for 8 of 129 structures and as much higher for 1 (by at most 1.2 eV, or 11% of that one's binding against free atoms). It found 6 forms that the first hadn't, and missed 3. With a denser mesh (and a metal one layer thicker) or a wider sheet, the binding per atom of 12 clusters of four against free atoms moved by at most 0.09 eV (2%). Heaped less flat moved by at most 0.11 eV (10% of its mean size), but for one case whose new search missed the lowest heap, by 2.0 eV.", "doubts": ["Some of these results are doubtful; see the notes after them."], "note": "Its flat form's atoms differ in height by 1.0 Å, so that form isn't a level layer.", "energies_eV": {"heaped less flat, for the whole cluster (positive if flat is lower)": {"r²SCAN+rVV10": -0.09, "PBEsol": 0.09, "rev-vdW-DF2": -0.11}, "binding per atom, against lone adatoms": {"r²SCAN+rVV10": 0.44, "PBEsol": 0.41, "rev-vdW-DF2": 0.45}, "binding of the last atom, against a lone adatom": {"r²SCAN+rVV10": 0.65, "PBEsol": 0.55, "rev-vdW-DF2": 0.65}, "energy per atom over the bulk metal": {"r²SCAN+rVV10": 2.46, "PBEsol": 2.48, "rev-vdW-DF2": 2.39}, "binding per atom, against free atoms": {"r²SCAN+rVV10": 2.43, "PBEsol": 3.34, "rev-vdW-DF2": 2.78}}, "agreement_on_the_sign": {"heaped less flat, for the whole cluster (positive if flat is lower)": "the methods disagree", "binding per atom, against lone adatoms": "all 3 methods agree"}, "reacted_over_the_lowest_intact_in_r²SCAN+rVV10_eV": -2.4, "structures_in_r²SCAN+rVV10": {"surface_cell_ang": [[13.22, 0.0], [6.61, 11.44]], "flat": {"shape": "planar", "raised_atoms": 0, "distances_between_neighbours_ang": [2.34, 2.34, 3.18], "each_atom's_nearest_in_the_slab_ang": ["Se 2.24, Se 2.28, Se 2.33", "Se 2.24, Se 2.28, Se 2.33", "Se 2.78, Se 2.78"], "heights_over_the_clean_slab's_highest_atom_but_H_ang": [1.18, 1.18, 2.22], "largest_move_of_a_slab_atom_but_H_ang": 0.17, "bader_charge_e": 0.77, "atoms'_Hirshfeld_moments_muB": [1.5, 1.5, 2.2], "moment_of_the_cell_muB": 5.0, "highest_filled_and_lowest_empty_level_on_the_mesh_from_the_vacuum_eV": [-4.49, -3.86], "binding_within_the_cluster_lifted_off_and_frozen_eV": 3.72, "binding_of_that_frozen_cluster_to_the_slab_eV": 3.48, "distance_to_its_periodic_image_ang": 10.0, "atoms_from_its_middle_ang": ["Co 1.59 0.46 -0.34", "Co -1.59 0.46 -0.35", "Co 0.00 -0.91 0.69"], "nearest_slab_atoms_ang": ["Se 0.00 1.59 -1.45", "Se 1.67 -1.53 -1.44", "Se -1.67 -1.53 -1.44", "Se -3.37 1.47 -1.48", "Se 3.36 1.47 -1.48", "Mo -1.66 0.48 -3.14", "Mo 1.66 0.48 -3.14"]}, "heaped": {"shape": "planar", "raised_atoms": 1, "distances_between_neighbours_ang": [2.2, 2.35, 2.38], "each_atom's_nearest_in_the_slab_ang": ["Se 3.70", "Se 2.25, Se 2.25, Se 2.28", "Se 2.45, Se 2.75"], "heights_over_the_clean_slab's_highest_atom_but_H_ang": [3.27, 1.09, 1.91], "largest_move_of_a_slab_atom_but_H_ang": 0.15, "bader_charge_e": 0.54, "atoms'_Hirshfeld_moments_muB": [2.3, 1.1, 1.9], "moment_of_the_cell_muB": 5.0, "highest_filled_and_lowest_empty_level_on_the_mesh_from_the_vacuum_eV": [-4.21, -3.72], "binding_within_the_cluster_lifted_off_and_frozen_eV": 4.38, "binding_of_that_frozen_cluster_to_the_slab_eV": 2.92, "distance_to_its_periodic_image_ang": 11.3, "atoms_from_its_middle_ang": ["Co -0.47 0.25 1.18", "Co -0.77 0.36 -1.00", "Co 1.24 -0.61 -0.18"], "nearest_slab_atoms_ang": ["Se -2.51 1.40 -1.98", "Se -0.78 -1.64 -2.02", "Se 0.98 1.41 -2.03", "Se 2.50 -1.50 -2.08", "Mo -0.78 0.40 -3.67"]}, "reacted": {"shape": "planar", "distances_between_neighbours_ang": [2.29, 2.32, 2.77], "each_atom's_nearest_in_the_slab_ang": ["Se 2.28, Se 2.32, Se 2.39", "Mo 2.43, Se 2.44, Se 2.60, Se 2.68", "Se 2.30, Se 2.34, Se 2.41"], "heights_over_the_clean_slab's_highest_atom_but_H_ang": [1.09, 0.17, 1.15], "slab_bonds_parted": {"Mo–Se": 3}, "largest_move_of_a_slab_atom_but_H_ang": 2.58, "bader_charge_e": 1.06, "atoms'_Hirshfeld_moments_muB": [1.7, 1.8, 1.9], "moment_of_the_cell_muB": 5.0, "highest_filled_and_lowest_empty_level_on_the_mesh_from_the_vacuum_eV": [-4.77, -4.45], "distance_to_its_periodic_image_ang": 10.4, "atoms_from_its_middle_ang": ["Co -1.14 -0.96 0.29", "Co 0.93 -0.49 -0.63", "Co 0.22 1.45 0.34"], "nearest_slab_atoms_ang": ["Se 0.49 -0.34 1.76", "Se -3.02 -0.17 -0.83", "Se -1.37 2.67 -0.86", "Se -1.34 -3.09 -0.79", "Se 1.95 2.67 -0.82", "Mo 1.97 -1.19 -2.71", "Se 3.49 -0.19 -0.92", "Se 1.88 -2.98 -0.90", "Mo -1.26 -1.13 -2.46", "Mo 0.33 1.65 -2.50"]}}, "lone_adatom": {"binding_against_the_free_atom_eV": {"r²SCAN+rVV10": 1.99, "PBEsol": 2.94, "rev-vdW-DF2": 2.33}, "in_r²SCAN+rVV10": {"each_atom's_nearest_in_the_slab_ang": ["Se 2.20, Se 2.22, Se 2.26"], "heights_over_the_clean_slab's_highest_atom_but_H_ang": [0.99], "largest_move_of_a_slab_atom_but_H_ang": 0.17, "bader_charge_e": 0.39, "atoms'_Hirshfeld_moments_muB": [1.3], "moment_of_the_cell_muB": 1.0, "highest_filled_and_lowest_empty_level_on_the_mesh_from_the_vacuum_eV": [-4.51, -3.89]}}, "free_atom's_unpaired_electrons": {"r²SCAN+rVV10": 3.0, "PBEsol": 3.0, "rev-vdW-DF2": 3.0, "HSE06+D3(BJ)": 3.0}, "bulk_metal_cohesive_energy_eV": {"r²SCAN+rVV10": 4.89, "PBEsol": 5.82, "rev-vdW-DF2": 5.17}, "fcc_Co_over_the_hcp_that_is_the_reference_eV": {"r²SCAN+rVV10": -0.04, "PBEsol": 0.02, "rev-vdW-DF2": 0.02}, "clean_slab_in_r²SCAN+rVV10": {"band_edges_from_the_vacuum_on_a_3x3_mesh_through_Gamma_eV": [-5.58, -4.01]}, "other_runs": "Those of the lone adatom, the clean slab and the other references are in this pair's record of two atoms, and each smaller cluster's in its own.", "notes_on_the_results": {"doubts": ["An atom of the flat cluster of 2 lies 0.8 Å below the slab's highest atom but H, and so in the surface or a hollow of it.", "With 2 and 3 Co a reacted structure lies lower in r²SCAN+rVV10, so the intact ones that the energies use are only metastable."]}, "run_times": ["relaxations with a learned potential, and not DFT, 4 runs (51 atoms): 1 to 13 s each on one shared H100.", "search for a cluster's structures on the learned potential PET-MAD-S v1.6.0 (51 atoms): 212 s on 8 vCPUs (AMD EPYC).", "search for a cluster's structures on the learned potential PET-OMat-S v1.0.0 (51 atoms): 201 s on 8 vCPUs (AMD EPYC).", "r²SCAN+rVV10 points of a first look at a cluster, in the DFT code, 6 runs (51 atoms): 272 to 857 s each on 8 vCPUs (AMD EPYC, AMD EPYC 9755, Intel Xeon).", "r²SCAN+rVV10 points of a first look at a cluster (first steps chosen on PET-MAD-S v1.6.0, corrected to them), in the DFT code, 6 runs (51 atoms): 233 to 766 s each on 8 vCPUs (AMD EPYC, AMD EPYC 9755, Intel Xeon).", "r²SCAN+rVV10 points of a first look at a cluster (first steps chosen on PET-OMat-S v1.0.0, corrected to them), in the DFT code, 8 runs (51 atoms): 228 to 598 s each on 8 vCPUs (AMD EPYC, AMD EPYC 9755, Intel Xeon).", "r²SCAN+rVV10 points that relax a cluster (first steps chosen on PET-MAD-S v1.6.0, corrected to them), in the DFT code, 2 runs (51 atoms): 459 to 612 s each on 8 vCPUs (AMD EPYC 9755, Intel Xeon).", "r²SCAN+rVV10 points that relax a cluster (first steps chosen on PET-OMat-S v1.0.0, corrected to them), in the DFT code, 4 runs (51 atoms): 144 to 783 s each on 8 vCPUs (AMD EPYC 9755, Intel Xeon).", "r²SCAN+rVV10 points that relax a cluster, in the DFT code, 2 runs (51 atoms): 430 to 843 s each on 8 vCPUs (AMD EPYC, Intel Xeon).", "r²SCAN+rVV10 points that relax a cluster, with the search for lower states (first steps chosen on PET-MAD-S v1.6.0, corrected to them), in the DFT code (51 atoms): 3,544 s on 16 vCPUs (Intel Xeon).", "r²SCAN+rVV10 points that relax a cluster, with the search for lower states, in the DFT code (51 atoms): 2,641 s on 16 vCPUs (Intel Xeon Platinum 8375C).", "r²SCAN+rVV10 points that relax a cluster, with the search for lower states (first steps chosen on PET-OMat-S v1.0.0, corrected to them), in the DFT code, 2 runs (51 atoms): 1,583 to 3,415 s each on 16 vCPUs (Intel Xeon).", "PBEsol points that relax a cluster, with the search for lower states (first steps chosen on PET-MAD-S v1.6.0, corrected to them), in the DFT code (51 atoms): 488 s on 16 vCPUs (Intel Xeon).", "rev-vdW-DF2 points that relax a cluster, with the search for lower states (first steps chosen on PET-MAD-S v1.6.0, corrected to them), in the DFT code (51 atoms): 630 s on 16 vCPUs (Intel Xeon).", "r²SCAN+rVV10 single points of a cluster lifted off its slab, with the search for lower states, in the DFT code, 2 runs (3 atoms): 665 to 888 s each on 8 vCPUs (AMD EPYC 9755).", "PBEsol points that relax a cluster, with the search for lower states, in the DFT code (51 atoms): 1,330 s on 16 vCPUs (Intel Xeon Platinum 8488C).", "rev-vdW-DF2 points that relax a cluster, with the search for lower states, in the DFT code, 2 runs (51 atoms): 482 to 1,348 s each on 16 vCPUs (AMD EPYC, Intel Xeon)."]}